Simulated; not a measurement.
{"formula": "CaPd3", "space_group": "I4/mmm", "property": "Bader charges", "method": {"name": "r²SCAN, with Bader's analysis of the density", "program": "our DFT code", "known_error": "In our tests on over 100 crystals, our DFT code's and VASP's mean charges of an element differed by 0.01 e in the median, and by about 0.3 e at most, in perchlorates, where our DFT code's match a calculation with all the electrons."}, "notes": ["A Bader charge is not an oxidation state: in a salt it's usually smaller, and in an alloy it also counts how the atoms share the space.", "Our own script averages the atoms' charges, and gives any maximum of the density on a bond between two like atoms of a non-metal or metalloid to those atoms.", "Electrons between the atoms, as in an electride, count as an atom's unless the density has a maximum there."], "structure": {"cell": {"a": 4.098, "c": 16.314}, "sites": [["Ca", "4e", 0, 0, 0.1232], ["Pd", "4c", 0, 0.5, 0], ["Pd", "4d", 0, 0.5, 0.25], ["Pd", "4e", 0, 0, 0.3741]], "relaxed_in": "r²SCAN", "starting_structure": "a guess, made by putting other elements into another crystal's structure, and relaxing or resizing it with learned potentials"}, "values": {"mean_charges_e": {"Ca": 1.33, "Pd": -0.44}, "mean_basin_volumes_Å3": {"Ca": 11.3, "Pd": 19.1}}, "ground_state": {"method": "r²SCAN", "program": "our DFT code", "energy_above_hull_meV_per_atom": 64, "magnetic_order": "none"}, "notes_on_the_results": {"notes": ["The remaining notes are on the crystal's structure and ground state.", "The crystal lies 64 meV per atom above another structure of this formula, one built by analogy with a form of CaNi₃, in space group R-3m."]}, "run_times": {"this_property": ["Our DFT code, r²SCAN single point with Bader charges (8 atoms, 675 k-points): 34 s on 4 vCPUs (Intel Xeon)."]}}